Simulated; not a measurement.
{"formula": "CsLuP2S6", "space_group": "P-1", "property": "band gap", "method": {"name": "HSE06, without phonons or spin–orbit coupling, but for the values that name the coupling", "program": "dft", "known_error": "In our tests on 150 semiconductors to which it gave 1 to 4 eV, HSE06 missed the measured gap by 0.3 eV on average, and was up to about 1 eV too narrow in ionic ones."}, "notes": ["HSE06's band edges were sought on its k-mesh, at points where the ground state's bands lie at or near their edges, and where its own levels pointed to a narrower gap. So a place that symmetry doesn't fix is usually taken from those bands, and is only rough.", "Coordinates of k are in the reciprocal axes of the conventional cell."], "values": {"band_gap_eV": 3.47, "gap_type": "indirect", "valence_top_at": "zone-boundary point k = (0, 0.5, 0.5)", "conduction_bottom_at": "near k = (0.33, 0.13, 0.11)", "least_direct_gap_eV": 3.62, "least_direct_gap_at": "zone-boundary point k = (0, 0.5, 0.5)", "band_gap_with_spin_orbit_eV": 3.47}, "structure": {"cell": {"a": 6.983, "b": 6.803, "c": 11.722, "alpha": 73.92, "beta": 81.66, "gamma": 87.59}, "sites": [["Cs", "2i", -0.0076, 0.1813, 0.2132], ["Lu", "2i", 0.4583, 0.691, 0.2669], ["P", "2i", 0.1608, 0.5038, 0.5051], ["P", "2i", 0.4741, 0.8457, 0.9895], ["S", "2i", 0.1772, 0.3735, 0.6815], ["S", "2i", 0.2196, 0.7546, 0.0957], ["S", "2i", 0.24, 0.8018, 0.4465], ["S", "2i", 0.2967, 0.3417, 0.3955], ["S", "2i", 0.3117, 0.33, 0.9365], ["S", "2i", 0.4875, 0.8926, 0.8096]], "relaxed_in": "r²SCAN+rVV10", "starting_structure": "a guess, made by putting other elements into another crystal's structure, and relaxing or resizing it with learned potentials"}, "ground_state": {"method": "r²SCAN+rVV10", "program": "dft", "energy_above_hull_meV_per_atom": 0, "band_gap_eV": 2.78, "magnetic_order": "none"}, "notes_on_the_results": {"notes": ["Spin–orbit coupling doesn't change the gap in r²SCAN on this structure, and so is taken not to change HSE06's."]}, "run_times": {"this_property": ["HSE06 single point with band energies (20 atoms, 24 k-points, bands at 6 k-points): 34 s on 32 vCPUs (Intel Xeon).", "r²SCAN single point (20 atoms, 24 k-points): 21 s on 4 vCPUs (Intel Xeon).", "r²SCAN single point (20 atoms, 90 k-points): 16 s on 16 vCPUs (Intel Xeon).", "r²SCAN single point with band energies, 2 runs (20 atoms, 24 k-points): 16 s (bands at 75 k-points) and 19 s (bands at 108 k-points) on 16 vCPUs (Intel Xeon).", "r²SCAN+SOC single point with band energies (20 atoms, 24 k-points, with a search for the band edges over many further k-points): 32 s on 16 vCPUs (Intel Xeon).", "Together these used 42 vCPU-minutes.", "Of these, the runs added for a study of the band edges with spin–orbit coupling (methods run: r²SCAN, r²SCAN+SOC) used 24 vCPU-minutes.", "A calculation may also rest on runs that weren't added for it."]}}